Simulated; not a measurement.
{"material": "P2₁ Te₂O₅(001) on R-3m NaScO₂(0001)", "family": "junctions of semiconductors and insulators", "design": {"substrate": "NaScO2", "film": "Te2O5", "fit": 1}, "method": "One abrupt interface between two stoichiometric slabs in vacuum, at 0 K, with the film strained to the substrate. Indices are on the axes of each space group's standard setting. Each crystal was relaxed beforehand in r²SCAN+rVV10 in VASP. The learned potential PET-MAD ranked its faces and endings, and with D3 chose the arrangement, and but for magnetic metals and some other magnets set the film's thinning and inner displacements and each slab's far face, which DFT holds as they are. r²SCAN+rVV10 in our DFT code (PAW, 480 eV, dipole correction) relaxed up to 6 Å on each side of the interface, and the same atoms of each slab alone, for up to three pairs of endings. The values are those of the pair with the highest work of separation less the cost of its two cuts, which is the potential's less what the bare slabs gain in DFT. Band edges are those of the unstrained bulk crystals in HSE06, plus any spin–orbit shift from r²SCAN in VASP, lined up by the atoms' potentials in each slab's middle, and followed to the interface along any field there.", "check_against_measurements": {"summary": "The valence offsets were compared with published measurements on 103 pairs, whatever face was measured, and the conduction offsets on 40, many of them derived from measured gaps. They were 0.91 and 0.93 eV off (root mean square). Half of the valence offsets were within 0.38 eV, but 19 missed by over 1 eV, and the worst by 3.9 eV. Sorted afterwards, those with a face that is said to be made neutral by a partly filled plane, or with a warning of a field, did no better than predicting no change, and those with a gap of over 6 eV were about 1.2 eV off. The work and the dipole are unchecked. About a fifth of the library was added after this comparison: most of its magnets, ordered alloys and semimetals, every crystal of over 24 atoms, and those with Pr, Nd or a noble gas.", "properties": {"valence offset": {"bar": "missed, with a mean error in a change of 0.92 eV, against a bar of 0.35 and 1.76 for predicting no change", "least_change_taken_as_resolved": "0.95 eV"}, "conduction offset": {"bar": "missed, with a mean error in a change of 0.70 eV, against a bar of 0.35 and 1.42 for predicting no change", "least_change_taken_as_resolved": "0.95 eV"}}}, "known_limit": "Our DFT code often warns that a k-mesh, which is shifted off Γ, lacks the crystal's symmetry. For 107 bulk crystals with that warning, the HSE06 gaps were within 0.1 eV of VASP's. Its effect on the slabs is untested.", "warnings": ["Nothing tests how far the two crystals would react in time, or whether this interface could be grown. Other faces, endings or oxygen contents can give very different values."], "caution": "Some of these results are doubtful; see the notes after them.", "substrate": {"formula": "NaScO2", "space_group": "R-3m", "lattice_lengths_A": [3.155, 3.155, 16.061], "face": "(0001)", "cells_in_the_ending": 2, "outer_planes_before_relaxing": "Na, O₂ at 1.6 Å, Sc₂ at 2.7 Å", "on_the_relaxed_bare_face": "each element's outermost atom lies at a depth of 0.0 Å for Na, 1.3 Å for O and 2.4 Å for Sc", "hse06_gap_eV": 5.79, "r2scan_rvv10_gap_without_spin_orbit_coupling_eV": 4.54, "spin_orbit_coupling_included": false, "bare_ionisation_energy_eV": 2.86, "bare_electron_affinity_eV": -2.92}, "film": {"formula": "Te2O5", "space_group": "P2_1", "lattice_lengths_A": [5.371, 4.681, 7.903], "face": "(001)", "cells_in_the_ending": 1, "outer_planes_before_relaxing": "O, Te at 0.8 Å, O₂ at 2.1 Å, O₂ at 3.0 Å (the cut goes through a plane of O₂, and leaves it partly filled, with O)", "on_the_relaxed_bare_face": "each element's outermost atom lies at a depth of 0.0 Å for O and 0.8 Å for Te", "note": "The lattice lengths are the unstrained crystal's, and the bare levels the strained film's.", "hse06_gap_eV": 3.33, "r2scan_rvv10_gap_without_spin_orbit_coupling_eV": 2.56, "spin_orbit_coupling_included": true, "bare_ionisation_energy_eV": 8.19, "bare_electron_affinity_eV": 4.86}, "fit": "2 cells of Te₂O₅(001) on 6 of NaScO₂(0001), with [100] along [1-100], in 51.7 Å² and 180 atoms; the film is strained by +1.8% and +1.1% in the plane and −1.2% along its normal", "values": {"valence_offset_eV": 0.09, "conduction_offset_eV": -2.36, "work_of_separation_J_per_m2": 1.28, "shortest_distance_across_A": 2.03, "interface_dipole_eV": 5.42, "alignment": "between types I and II, as the two valence edges are nearly level"}, "standard_errors": {"valence_offset_eV": 0.06, "conduction_offset_eV": 0.06, "interface_dipole_eV": 0.06}, "definitions": {"valence_offset_eV": "The film's valence edge less the substrate's.", "conduction_offset_eV": "The film's conduction edge less the substrate's.", "work_of_separation_J_per_m2": "The energy to part the interface into two relaxed slabs, with the film still strained.", "shortest_distance_across_A": "The shortest distance between an atom of the substrate and one of the film.", "interface_dipole_eV": "How far joining raises the film's levels against the substrate's, from where a common vacuum level puts them.", "standard_errors": "Rough allowances for tied endings, a field in a slab, charge in r²SCAN's bands or a semimetal's gap on the k-mesh. They aren't statistical, and leave out the method's own error."}, "search": ["the learned potential PET-MAD, with D3's dispersion, relaxed 32 placings, and has a work of separation of 1.36 J/m² for this one", "NaScO₂(0001) is made neutral by a partly filled outer plane, and ends, before relaxing and in 2 cells of its face, in Na, O₂ at 1.6 Å, Sc₂ at 2.7 Å", "Te₂O₅ ends, before relaxing and in one cell of its face, in O, Te at 0.8 Å, O₂ at 2.1 Å, O₂ at 3.0 Å (the cut goes through a plane of O₂, and leaves it partly filled, with O)", "Te₂O₅ is chiral, and the search may have laid it in either hand"], "other_endings": [], "bonding": "shortest distance across 2.03 Å (Te–O, the film's atom first); contacts within 1.17 times their covalent radii and 0.7 Å of both atoms' shortest: Te–O 5.8 per nm² at 2.03–2.23 Å, O–Na 21.3 per nm² at 2.13–2.54 Å, O–Sc 1.9 per nm² at 2.30 Å", "structure": {"cell_A": [[-4.732, -2.732, 0.0], [4.732, -8.197, 0.0], [0.0, 0.0, 57.6]], "symbols": "Na O O Sc Sc O O Na Na O O Sc Sc O O Na Na O O Sc Sc O O Na Na O O Sc Sc O O Na Na O O Sc Sc O O Na Na O O Sc Sc O O Na Na O O Sc Sc O O Na Na O O Sc Sc O O Na Na O O Sc Sc O O Na Na O O Sc Sc O O Na Na O O Sc Sc O O Na Na O O Sc Sc O O Na O Te O O O O Te Te O O O O Te O O Te O O O O Te Te O O O O Te O O Te O O O O Te Te O O O O Te O O Te O O O O Te Te O O O O Te O O Te O O O O Te Te O O O O Te O O Te O O O O Te Te O O O O Te O", "substrate_atoms": 96, "positions_from_the_learned_potential_A": [[-1.63, -4.59, 6.93], [-3.12, -5.45, 8.33], [-0.04, -5.49, 8.23], [0.02, -3.63, 9.29], [-1.59, -6.38, 9.42], [-1.56, -4.54, 10.48], [1.56, -4.57, 10.45], [0.01, -5.46, 12.0], [1.57, -2.74, 12.02], [-1.58, -6.38, 13.59], [0.0, -3.64, 13.59], [1.58, -4.55, 14.7], [-1.58, -4.55, 14.7], [-0.0, -5.46, 15.81], [1.58, -2.73, 15.81], [0.0, -3.64, 17.38], [-1.58, -6.38, 17.38], [-1.58, -4.55, 18.95], [1.58, -4.55, 18.95], [-3.16, -5.46, 20.06], [0.0, -5.46, 20.06], [-0.0, -3.64, 21.16], [-1.58, -6.38, 21.16], [1.62, -4.52, 22.8], [-1.58, -4.6, 22.81], [-0.01, -5.49, 24.29], [-3.1, -5.5, 24.37], [-1.6, -6.43, 25.86], [0.0, -3.66, 25.39], [1.44, -4.69, 26.46], [-1.61, -4.39, 26.49], [1.38, -4.76, 28.79], [-3.21, -1.86, 6.93], [-4.7, -2.71, 8.33], [-1.62, -2.76, 8.23], [3.18, -9.09, 9.29], [-3.17, -3.65, 9.42], [-3.14, -1.81, 10.48], [-0.02, -1.83, 10.45], [-1.57, -2.73, 12.0], [-0.01, -0.01, 12.02], [-3.16, -3.64, 13.59], [-1.58, -0.91, 13.59], [0.0, -1.82, 14.7], [-3.16, -1.82, 14.7], [-1.58, -2.73, 15.81], [-0.0, -0.0, 15.81], [-1.58, -0.91, 17.38], [-3.16, -3.64, 17.38], [-3.16, -1.82, 18.95], [0.0, -1.82, 18.95], [-4.73, -2.73, 20.06], [-1.58, -2.73, 20.06], [-1.58, -0.91, 21.16], [-3.16, -3.64, 21.16], [-0.0, -1.84, 22.75], [-3.14, -1.84, 22.72], [-1.62, -2.72, 24.26], [4.71, -8.19, 24.26], [-3.19, -3.68, 25.38], [-1.55, -0.95, 25.39], [-0.03, -1.86, 26.33], [1.56, -9.98, 26.52], [-1.33, -1.85, 28.41], [-0.05, -7.32, 6.93], [-1.55, -8.18, 8.33], [1.54, -8.22, 8.23], [1.6, -6.36, 9.29], [-0.02, -9.12, 9.42], [0.02, -7.28, 10.48], [3.14, -7.3, 10.45], [1.59, -8.19, 12.0], [3.15, -5.47, 12.02], [0.0, -9.11, 13.59], [1.58, -6.38, 13.59], [3.16, -7.29, 14.7], [0.0, -7.29, 14.7], [1.58, -8.2, 15.81], [3.16, -5.46, 15.81], [1.58, -6.38, 17.38], [-0.0, -9.11, 17.38], [0.0, -7.29, 18.95], [3.16, -7.29, 18.95], [-1.58, -8.2, 20.06], [1.58, -8.2, 20.06], [1.58, -6.38, 21.16], [-0.0, -9.11, 21.16], [3.15, -7.3, 22.73], [-0.05, -7.25, 22.76], [1.63, -8.21, 24.24], [3.16, -5.49, 24.34], [0.04, -9.05, 25.26], [1.51, -6.34, 25.31], [3.34, -7.35, 26.72], [0.15, -7.38, 26.4], [1.51, -7.26, 28.35], [-3.44, -4.48, 50.67], [0.16, -0.7, 49.76], [-0.67, -2.04, 48.56], [-3.28, -2.86, 48.4], [1.6, -3.12, 47.55], [-0.77, -4.48, 47.5], [-0.21, -2.76, 46.86], [-1.38, -6.15, 46.71], [-1.96, -2.44, 46.06], [0.42, -1.09, 46.04], [0.34, -3.56, 45.21], [-1.78, -5.45, 45.0], [1.27, -2.59, 43.83], [1.77, -4.23, 43.05], [-0.61, -2.92, 42.91], [-1.72, -1.64, 42.13], [-2.45, -3.17, 40.93], [-0.41, -1.31, 40.77], [-0.2, -4.3, 39.93], [-2.58, -5.63, 39.91], [-2.02, -3.9, 39.28], [1.55, -4.56, 39.11], [-3.77, -3.59, 38.49], [-1.39, -2.23, 38.42], [-1.5, -4.69, 37.62], [1.13, -3.77, 37.46], [-0.55, -3.65, 36.29], [-0.06, -5.28, 35.52], [-2.44, -3.97, 35.37], [-3.54, -2.69, 34.59], [0.43, -1.43, 33.36], [-2.26, -2.26, 33.2], [-2.04, -5.32, 32.42], [0.33, -3.9, 32.39], [0.89, -2.18, 31.71], [-0.3, -5.58, 31.62], [-0.84, -1.84, 30.89], [-3.08, -3.3, 30.93], [1.42, -2.9, 29.99], [-0.62, -4.66, 29.97], [-2.14, -4.67, 28.7], [-1.61, -6.32, 28.08], [-1.07, -8.57, 50.67], [2.52, -4.8, 49.76], [1.69, -6.13, 48.56], [-0.92, -6.95, 48.4], [3.96, -7.22, 47.55], [1.6, -8.58, 47.5], [2.16, -6.86, 46.86], [0.99, -10.25, 46.71], [0.41, -6.54, 46.06], [2.79, -5.19, 46.04], [2.7, -7.66, 45.21], [0.59, -9.55, 45.0], [3.64, -6.69, 43.83], [4.13, -8.33, 43.05], [1.75, -7.02, 42.91], [0.64, -5.74, 42.13], [-0.08, -7.27, 40.93], [1.96, -5.41, 40.77], [2.16, -8.39, 39.93], [-0.21, -9.73, 39.91], [0.35, -8.0, 39.28], [3.92, -8.66, 39.11], [-1.41, -7.69, 38.49], [0.98, -6.33, 38.42], [0.87, -8.79, 37.62], [3.5, -7.87, 37.46], [1.82, -7.75, 36.29], [2.31, -9.38, 35.52], [-0.07, -8.07, 35.37], [-1.18, -6.79, 34.59], [2.84, -5.52, 33.24], [0.18, -6.46, 33.24], [0.28, -9.45, 32.16], [2.59, -7.95, 32.21], [3.24, -6.23, 31.54], [2.08, -9.68, 31.48], [1.43, -5.87, 30.82], [-0.85, -7.25, 30.8], [3.39, -6.87, 29.73], [1.69, -9.16, 29.72], [0.06, -9.77, 28.21], [-4.35, -3.32, 28.6]], "relaxed_positions_A": [[-1.63, -4.59, 6.93], [-3.12, -5.45, 8.33], [-0.04, -5.49, 8.23], [0.02, -3.63, 9.29], [-1.59, -6.38, 9.42], [-1.56, -4.54, 10.48], [1.56, -4.57, 10.45], [0.01, -5.46, 12.0], [1.57, -2.74, 12.02], [-1.58, -6.38, 13.59], [0.0, -3.64, 13.59], [1.58, -4.55, 14.7], [-1.58, -4.55, 14.7], [0.0, -5.46, 15.81], [1.58, -2.73, 15.81], [0.0, -3.64, 17.38], [-1.58, -6.38, 17.38], [-1.58, -4.55, 18.95], [1.58, -4.55, 18.95], [-3.16, -5.46, 20.06], [0.0, -5.46, 20.06], [0.0, -3.64, 21.16], [-1.58, -6.38, 21.16], [1.6, -4.54, 22.81], [-1.58, -4.62, 22.8], [-0.05, -5.53, 24.42], [-3.14, -5.52, 24.39], [-1.59, -6.43, 25.85], [-0.0, -3.67, 25.45], [1.45, -4.66, 26.54], [-1.68, -4.4, 26.52], [1.77, -4.86, 28.91], [-3.21, -1.86, 6.93], [-4.7, -2.71, 8.33], [-1.62, -2.76, 8.23], [3.18, -9.09, 9.29], [-3.17, -3.65, 9.42], [-3.14, -1.81, 10.48], [-0.02, -1.83, 10.45], [-1.57, -2.73, 12.0], [-0.01, -0.01, 12.02], [-3.16, -3.64, 13.59], [-1.58, -0.91, 13.59], [0.0, -1.82, 14.7], [-3.16, -1.82, 14.7], [-1.58, -2.73, 15.81], [0.0, 0.0, 15.81], [-1.58, -0.91, 17.38], [-3.16, -3.64, 17.38], [-3.16, -1.82, 18.95], [0.0, -1.82, 18.95], [-4.73, -2.73, 20.06], [-1.58, -2.73, 20.06], [-1.58, -0.91, 21.16], [-3.16, -3.64, 21.16], [-0.01, -1.86, 22.72], [-3.14, -1.85, 22.68], [-1.64, -2.75, 24.27], [4.7, -8.21, 24.23], [-3.22, -3.71, 25.36], [-1.55, -0.97, 25.35], [-0.07, -1.86, 26.35], [1.52, -10.0, 26.51], [-1.29, -1.68, 28.45], [-0.05, -7.32, 6.93], [-1.55, -8.18, 8.33], [1.54, -8.22, 8.23], [1.6, -6.36, 9.29], [-0.02, -9.12, 9.42], [0.02, -7.28, 10.48], [3.14, -7.3, 10.45], [1.59, -8.19, 12.0], [3.15, -5.47, 12.02], [0.0, -9.11, 13.59], [1.58, -6.38, 13.59], [3.16, -7.29, 14.7], [0.0, -7.29, 14.7], [1.58, -8.2, 15.81], [3.16, -5.46, 15.81], [1.58, -6.38, 17.38], [0.0, -9.11, 17.38], [0.0, -7.29, 18.95], [3.16, -7.29, 18.95], [-1.58, -8.2, 20.06], [1.58, -8.2, 20.06], [1.58, -6.38, 21.16], [0.0, -9.11, 21.16], [3.12, -7.3, 22.7], [-0.04, -7.22, 22.75], [1.62, -8.2, 24.25], [3.11, -5.49, 24.37], [0.02, -9.05, 25.16], [1.51, -6.36, 25.46], [3.43, -7.39, 26.68], [0.11, -7.46, 26.45], [0.43, -7.18, 29.06], [-3.39, -4.41, 50.68], [0.2, -0.64, 49.77], [-0.63, -1.97, 48.57], [-3.24, -2.79, 48.42], [1.64, -3.06, 47.57], [-0.73, -4.42, 47.52], [-0.17, -2.69, 46.87], [-1.34, -6.09, 46.72], [-1.91, -2.38, 46.07], [0.46, -1.03, 46.05], [0.38, -3.49, 45.22], [-1.73, -5.39, 45.01], [1.32, -2.53, 43.84], [1.81, -4.16, 43.07], [-0.57, -2.85, 42.92], [-1.68, -1.57, 42.14], [-2.41, -3.1, 40.95], [-0.37, -1.24, 40.78], [-0.16, -4.23, 39.94], [-2.54, -5.57, 39.92], [-1.98, -3.83, 39.29], [1.59, -4.5, 39.12], [-3.73, -3.53, 38.5], [-1.35, -2.16, 38.44], [-1.46, -4.63, 37.64], [1.18, -3.71, 37.47], [-0.51, -3.58, 36.3], [-0.01, -5.22, 35.53], [-2.39, -3.9, 35.39], [-3.5, -2.62, 34.6], [0.5, -1.36, 33.38], [-2.2, -2.21, 33.24], [-1.95, -5.16, 32.48], [0.46, -3.81, 32.43], [0.98, -2.08, 31.72], [-0.21, -5.46, 31.7], [-0.75, -1.81, 30.93], [-3.04, -3.19, 30.96], [1.54, -2.83, 30.02], [-0.47, -4.66, 30.0], [-2.01, -4.59, 28.72], [-1.47, -6.25, 28.14], [-1.03, -8.51, 50.68], [2.57, -4.74, 49.77], [1.74, -6.07, 48.57], [-0.88, -6.89, 48.42], [4.0, -7.16, 47.57], [1.64, -8.51, 47.52], [2.2, -6.79, 46.87], [1.03, -10.19, 46.72], [0.45, -6.47, 46.07], [2.83, -5.12, 46.05], [2.74, -7.59, 45.22], [0.63, -9.49, 45.01], [3.68, -6.63, 43.84], [4.17, -8.26, 43.07], [1.8, -6.95, 42.92], [0.69, -5.67, 42.14], [-0.04, -7.2, 40.95], [2.0, -5.34, 40.78], [2.2, -8.33, 39.94], [-0.17, -9.66, 39.92], [0.39, -7.93, 39.29], [3.96, -8.6, 39.12], [-1.36, -7.62, 38.5], [1.02, -6.26, 38.44], [0.91, -8.73, 37.64], [3.54, -7.81, 37.47], [1.86, -7.68, 36.3], [2.35, -9.31, 35.53], [-0.03, -8.0, 35.39], [-1.14, -6.72, 34.6], [2.92, -5.46, 33.31], [0.23, -6.36, 33.3], [0.39, -9.31, 32.28], [2.77, -7.92, 32.32], [3.34, -6.19, 31.62], [2.17, -9.58, 31.53], [1.5, -5.88, 30.96], [-0.85, -7.13, 30.94], [3.56, -6.7, 29.83], [1.78, -9.0, 29.82], [0.16, -9.82, 28.05], [-4.21, -3.31, 28.58]], "largest_force_eV_per_A": 0.05}, "notes_on_the_results": {"warnings": ["Alone, the slab of NaScO₂ has states deep in its gap, as a face that isn't fully reconstructed does. Its bare levels, the dipole and the work may therefore be far from a real surface's, and so may the line-up where the crystals hardly bond.", "The slab of Te₂O₅ carries a field, by which its levels are put 0.41 eV higher at the interface than in its middle. The values are less sure for that.", "Te₂O₅'s bare levels, and so the dipole, are those of its partly filled plane, and may be far from a real surface's. So may the line-up, where the crystals hardly bond.", "The joined cell has rearranged, moving an atom of Na in NaScO₂ by 2.0 Å and an atom of Te in Te₂O₅ by 1.3 Å, and another search could end elsewhere.", "The crystals have begun to react or mix, and the values include that. These atoms have lost at least half of their shortest bonds to their own crystal, and are bonded to the other: 2 Na of NaScO₂ (from O to O) and 1 O of Te₂O₅ (from Te to Na).", "Alone, the slab of NaScO₂ has rearranged, moving an atom of Na by 3.1 Å. Its bare levels are that slab's, and the work is measured against it."]}, "run_times": ["structure search with the learned potential PET-MAD and D3 (180 atoms): 444 s on 16 vCPUs (AMD EPYC).", "r²SCAN+rVV10 potentials and edges of a bulk crystal in our DFT code, 2 runs (4 to 14 atoms): 4 to 13 s each on 16 vCPUs (AMD EPYC).", "HSE06 band edges of a bulk crystal in our DFT code, 2 runs (4 to 14 atoms): 6 to 17 s each on 16 vCPUs (AMD EPYC).", "r²SCAN+rVV10 relaxation of a slab in our DFT code, 3 runs (84 to 180 atoms): 94 to 1,155 s each on 16 vCPUs (AMD EPYC).", "r²SCAN+rVV10 single point of a slab in our DFT code, 3 runs (84 to 180 atoms): 43 to 122 s each on 16 vCPUs (AMD EPYC, Intel Xeon)."]}